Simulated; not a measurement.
{"material": "P6₃mc InN(11-20) on I-43m Li₃NbO₄(100)", "family": "junctions of semiconductors and insulators", "design": {"substrate": "Li3NbO4", "film": "InN", "fit": 1}, "method": "One abrupt interface between two stoichiometric slabs in vacuum, at 0 K, with the film strained to the substrate. Indices are on the axes of each space group's standard setting. Each crystal was relaxed beforehand in r²SCAN+rVV10 in VASP. The learned potential PET-MAD ranked its faces and endings, and with D3 chose the arrangement, and but for magnetic metals and some other magnets set the film's thinning and inner displacements and each slab's far face, which DFT holds as they are. r²SCAN+rVV10 in our DFT code (PAW, 480 eV, dipole correction) relaxed up to 6 Å on each side of the interface, and the same atoms of each slab alone, for up to three pairs of endings. The values are those of the pair with the highest work of separation less the cost of its two cuts, which is the potential's less what the bare slabs gain in DFT. Band edges are those of the unstrained bulk crystals in HSE06, plus any spin–orbit shift from r²SCAN in VASP, lined up by the atoms' potentials in each slab's middle, and followed to the interface along any field there.", "check_against_measurements": {"summary": "The valence offsets were compared with published measurements on 103 pairs, whatever face was measured, and the conduction offsets on 40, many of them derived from measured gaps. They were 0.91 and 0.93 eV off (root mean square). Half of the valence offsets were within 0.38 eV, but 19 missed by over 1 eV, and the worst by 3.9 eV. Sorted afterwards, those with a face that is said to be made neutral by a partly filled plane, or with a warning of a field, did no better than predicting no change, and those with a gap of over 6 eV were about 1.2 eV off. The work and the dipole are unchecked. About a fifth of the library was added after this comparison: most of its magnets, ordered alloys and semimetals, every crystal of over 24 atoms, and those with Pr, Nd or a noble gas.", "properties": {"valence offset": {"bar": "missed, with a mean error in a change of 0.92 eV, against a bar of 0.35 and 1.76 for predicting no change", "least_change_taken_as_resolved": "0.95 eV"}, "conduction offset": {"bar": "missed, with a mean error in a change of 0.70 eV, against a bar of 0.35 and 1.42 for predicting no change", "least_change_taken_as_resolved": "0.95 eV"}}}, "warnings": ["Only those faces of Li₃NbO₄ that have small cells were tried, so it may have one of lower energy.", "Nothing tests how far the two crystals would react in time, or whether this interface could be grown. Other faces, endings or oxygen contents can give very different values."], "caution": "Some of these results are doubtful; see the notes after them.", "substrate": {"formula": "Li3NbO4", "space_group": "I-43m", "lattice_lengths_A": [8.359, 8.359, 8.359], "face": "(100)", "cells_in_the_ending": 1, "outer_planes_before_relaxing": "Li₆Nb₂O₈, Li₆Nb₂O₈ at 2.3 Å", "on_the_relaxed_bare_face": "each element's outermost atom lies at a depth of 0.0 Å for O, 0.1 Å for Li and 0.4 Å for Nb", "hse06_gap_eV": 5.48, "r2scan_rvv10_gap_without_spin_orbit_coupling_eV": 4.44, "spin_orbit_coupling_included": true, "bare_ionisation_energy_eV": 7.31, "bare_electron_affinity_eV": 1.83}, "film": {"formula": "InN", "space_group": "P6_3mc", "lattice_lengths_A": [3.54, 3.54, 5.723], "face": "(11-20)", "cells_in_the_ending": 1, "outer_planes_before_relaxing": "In₂N₂, In₂N₂ at 1.8 Å", "on_the_relaxed_bare_face": "each element's outermost atom lies at a depth of 0.0 Å for N and 0.2 Å for In", "note": "The lattice lengths are the unstrained crystal's, and the bare levels the strained film's.", "hse06_gap_eV": 0.68, "r2scan_rvv10_gap_without_spin_orbit_coupling_eV": 0.04, "spin_orbit_coupling_included": true, "bare_ionisation_energy_eV": 5.95, "bare_electron_affinity_eV": 5.27}, "fit": "2 cells of InN(11-20) on 1 of Li₃NbO₄(100), with [1-10-1] along [001], in 69.9 Å² and 264 atoms; the film is strained by +3.3% and −3.6% in the plane and +0.7% along its normal", "values": {"valence_offset_eV": 1.94, "conduction_offset_eV": -2.86, "work_of_separation_J_per_m2": 0.86, "shortest_distance_across_A": 2.05, "interface_dipole_eV": 0.58, "alignment": "straddling (type I), with the lower conduction edge in InN and the higher valence edge in InN"}, "standard_errors": {}, "definitions": {"valence_offset_eV": "The film's valence edge less the substrate's.", "conduction_offset_eV": "The film's conduction edge less the substrate's.", "work_of_separation_J_per_m2": "The energy to part the interface into two relaxed slabs, with the film still strained.", "shortest_distance_across_A": "The shortest distance between an atom of the substrate and one of the film.", "interface_dipole_eV": "How far joining raises the film's levels against the substrate's, from where a common vacuum level puts them."}, "search": ["the learned potential PET-MAD, with D3's dispersion, relaxed 32 placings, and has a work of separation of 0.86 J/m² for this one", "Li₃NbO₄ ends, before relaxing and in one cell of its face, in Li₆Nb₂O₈, Li₆Nb₂O₈ at 2.3 Å", "InN ends, before relaxing and in one cell of its face, in In₂N₂, In₂N₂ at 1.8 Å"], "other_endings": [], "bonding": "shortest distance across 2.05 Å (N–Li, the film's atom first); contacts within 1.17 times their covalent radii and 0.7 Å of both atoms' shortest: N–Li 4.3 per nm² at 2.05–2.06 Å, N–Nb 1.4 per nm² at 2.30 Å, In–O 2.9 per nm² at 2.33–2.34 Å, In–Li 4.3 per nm² at 2.96–3.10 Å", "structure": {"cell_A": [[8.359, 0.0, 0.0], [0.0, 8.359, 0.0], [0.0, 0.0, 56.0]], "symbols": "Li Li O O Li Li Li Li O O O O O O Nb Nb Nb Nb O O O O O O Li Li Li Li O O Li Li Li Li O O Li Li Li Li O O O O O O Nb Nb Nb Nb O O O O O O Li Li Li Li O O Li Li Li Li O O Li Li Li Li O O O O O O Nb Nb Nb Nb O O O O O O Li Li Li Li O O Li Li Li Li O O Li Li Li Li O O O O O O Nb Nb Nb Nb O O O O O O Li Li Li Li O O Li Li Li Li O O Li Li Li Li O O O O O O Nb Nb Nb Nb O O O O O O Li Li Li Li O O Li Li In In N N In In N N In In N N In In N N In In N N In In N N In In N N In In N N In In N N In In N N In In N N In In N N In In N N In In N N In In N N In In N N In In N N In In N N In In N N In In N N In In N N In In N N In In N N In In N N In In N N In In N N", "substrate_atoms": 160, "positions_from_the_learned_potential_A": [[7.3, 1.06, 6.77], [1.06, 7.3, 6.77], [3.27, 3.27, 6.66], [5.09, 5.08, 6.64], [7.44, 5.17, 6.74], [0.92, 3.19, 6.75], [5.17, 7.45, 6.74], [3.19, 0.91, 6.74], [1.2, 5.18, 6.71], [7.16, 3.18, 6.71], [5.18, 1.19, 6.71], [3.18, 7.16, 6.71], [7.32, 7.32, 6.89], [1.04, 1.03, 6.89], [5.29, 3.07, 6.98], [3.07, 5.29, 6.99], [1.19, 1.18, 8.74], [7.18, 7.17, 8.74], [3.14, 5.23, 8.83], [5.23, 3.13, 8.83], [3.05, 1.03, 8.9], [5.31, 7.33, 8.9], [7.32, 5.31, 8.9], [1.03, 3.05, 8.9], [5.06, 1.0, 8.92], [3.3, 7.36, 8.92], [7.36, 3.29, 8.92], [1.0, 5.06, 8.91], [7.41, 0.95, 8.96], [0.95, 7.4, 8.96], [3.16, 3.16, 9.08], [5.2, 5.2, 9.09], [3.16, 5.2, 10.85], [5.2, 3.16, 10.85], [7.41, 7.41, 10.89], [0.95, 0.95, 10.88], [3.29, 1.0, 10.94], [5.07, 7.36, 10.93], [1.0, 3.28, 10.93], [7.36, 5.07, 10.94], [5.32, 1.03, 10.96], [3.04, 7.33, 10.96], [1.03, 5.32, 10.96], [7.33, 3.04, 10.96], [3.15, 3.15, 11.06], [5.21, 5.21, 11.06], [1.18, 7.18, 11.1], [7.18, 1.18, 11.1], [5.36, 5.36, 12.93], [3.0, 3.0, 12.93], [7.33, 1.03, 12.97], [1.03, 7.33, 12.97], [7.22, 5.21, 13.07], [1.14, 3.15, 13.07], [3.15, 1.14, 13.07], [5.21, 7.22, 13.07], [0.89, 5.19, 13.09], [7.47, 3.17, 13.09], [3.17, 7.47, 13.09], [5.19, 0.89, 13.09], [3.23, 5.13, 13.15], [5.13, 3.23, 13.15], [7.35, 7.35, 13.22], [1.01, 1.01, 13.22], [7.35, 1.01, 14.99], [1.01, 7.35, 14.99], [3.23, 3.23, 15.06], [5.13, 5.13, 15.06], [7.47, 5.19, 15.12], [0.89, 3.17, 15.12], [5.19, 7.47, 15.12], [3.17, 0.89, 15.12], [1.14, 5.21, 15.14], [7.22, 3.15, 15.14], [5.21, 1.14, 15.14], [3.15, 7.22, 15.14], [7.33, 7.33, 15.24], [1.03, 1.03, 15.24], [5.36, 3.0, 15.28], [3.0, 5.36, 15.28], [1.18, 1.18, 17.11], [7.18, 7.18, 17.11], [3.15, 5.21, 17.15], [5.21, 3.15, 17.15], [3.04, 1.03, 17.25], [5.32, 7.33, 17.25], [7.33, 5.32, 17.25], [1.03, 3.04, 17.25], [5.07, 1.01, 17.27], [3.29, 7.35, 17.27], [7.35, 3.29, 17.27], [1.01, 5.07, 17.27], [7.41, 0.95, 17.33], [0.95, 7.41, 17.33], [3.17, 3.17, 17.4], [5.19, 5.19, 17.4], [3.17, 5.19, 19.17], [5.19, 3.17, 19.17], [7.41, 7.41, 19.24], [0.95, 0.95, 19.24], [3.29, 1.01, 19.3], [5.07, 7.35, 19.3], [1.01, 3.29, 19.3], [7.35, 5.07, 19.3], [5.32, 1.03, 19.32], [3.04, 7.33, 19.32], [1.03, 5.32, 19.32], [7.33, 3.04, 19.32], [3.15, 3.15, 19.42], [5.21, 5.21, 19.42], [1.18, 7.18, 19.46], [7.18, 1.18, 19.46], [5.36, 5.35, 21.29], [3.01, 3.01, 21.28], [7.35, 1.04, 21.32], [1.03, 7.34, 21.32], [7.22, 5.2, 21.41], [1.14, 3.14, 21.45], [3.14, 1.15, 21.44], [5.2, 7.22, 21.4], [0.91, 5.18, 21.45], [7.47, 3.17, 21.46], [3.18, 7.49, 21.45], [5.18, 0.93, 21.45], [3.22, 5.12, 21.5], [5.12, 3.22, 21.52], [7.34, 7.36, 21.5], [1.02, 1.02, 21.58], [7.42, 1.07, 23.4], [1.05, 7.39, 23.31], [3.2, 3.22, 23.46], [5.12, 5.12, 23.38], [7.52, 5.18, 23.42], [0.92, 3.12, 23.49], [5.16, 7.53, 23.37], [3.11, 0.95, 23.52], [1.15, 5.22, 23.46], [7.23, 3.16, 23.52], [5.21, 1.15, 23.44], [3.15, 7.25, 23.49], [7.3, 7.31, 23.47], [1.06, 1.03, 23.74], [5.35, 2.99, 23.67], [3.0, 5.38, 23.66], [1.15, 1.11, 25.66], [7.18, 7.24, 25.3], [3.17, 5.24, 25.5], [5.16, 3.13, 25.52], [3.02, 1.02, 25.7], [5.34, 7.36, 25.68], [7.35, 5.39, 25.64], [0.95, 2.99, 25.83], [5.4, 1.03, 26.05], [3.48, 7.53, 25.39], [7.47, 3.48, 25.43], [1.14, 5.15, 26.07], [7.4, 0.87, 25.66], [0.8, 7.38, 25.84], [3.09, 3.12, 25.45], [5.33, 5.16, 25.96], [3.57, 6.23, 49.11], [0.36, 7.2, 49.11], [1.01, 0.8, 49.36], [1.61, 5.58, 49.36], [1.49, 4.37, 47.59], [2.22, 0.92, 47.59], [7.26, 7.05, 47.56], [3.72, 7.69, 47.55], [3.6, 6.47, 45.75], [0.12, 7.16, 45.75], [0.99, 0.77, 45.78], [1.64, 5.59, 45.78], [1.52, 4.4, 44.0], [2.19, 0.89, 44.0], [7.25, 7.04, 44.0], [3.73, 7.7, 44.0], [3.61, 6.49, 42.21], [0.1, 7.16, 42.21], [0.98, 0.77, 42.21], [1.64, 5.61, 42.21], [1.52, 4.4, 40.43], [2.19, 0.89, 40.43], [7.25, 7.04, 40.43], [3.73, 7.7, 40.43], [3.61, 6.49, 38.65], [0.1, 7.16, 38.65], [0.98, 0.77, 38.65], [1.64, 5.61, 38.65], [1.52, 4.4, 36.87], [2.19, 0.89, 36.87], [7.25, 7.04, 36.87], [3.73, 7.7, 36.87], [3.61, 6.49, 35.09], [0.1, 7.16, 35.09], [0.98, 0.77, 35.09], [1.64, 5.61, 35.09], [1.52, 4.4, 33.31], [2.19, 0.89, 33.31], [7.25, 7.04, 33.31], [3.73, 7.7, 33.31], [3.6, 6.47, 31.55], [0.12, 7.18, 31.54], [1.0, 0.78, 31.5], [1.63, 5.6, 31.53], [1.48, 4.36, 29.76], [2.23, 0.94, 29.71], [7.28, 7.08, 29.72], [3.7, 7.69, 29.74], [3.55, 6.24, 28.17], [0.38, 7.22, 28.12], [1.01, 0.87, 27.96], [1.6, 5.56, 28.04], [7.75, 2.05, 49.11], [4.54, 3.02, 49.11], [5.19, 4.98, 49.36], [5.79, 1.4, 49.36], [5.67, 0.19, 47.59], [6.4, 5.1, 47.59], [3.08, 2.87, 47.56], [7.9, 3.51, 47.55], [7.78, 2.29, 45.75], [4.3, 2.98, 45.75], [5.17, 4.95, 45.78], [5.82, 1.41, 45.78], [5.7, 0.22, 44.0], [6.37, 5.07, 44.0], [3.07, 2.86, 44.0], [7.91, 3.52, 44.0], [7.79, 2.31, 42.21], [4.28, 2.98, 42.21], [5.16, 4.95, 42.21], [5.82, 1.43, 42.21], [5.7, 0.22, 40.43], [6.37, 5.07, 40.43], [3.07, 2.86, 40.43], [7.91, 3.52, 40.43], [7.79, 2.31, 38.65], [4.28, 2.98, 38.65], [5.16, 4.95, 38.65], [5.82, 1.43, 38.65], [5.7, 0.22, 36.87], [6.37, 5.07, 36.87], [3.07, 2.86, 36.87], [7.91, 3.52, 36.87], [7.79, 2.31, 35.09], [4.28, 2.98, 35.09], [5.16, 4.95, 35.09], [5.82, 1.43, 35.09], [5.7, 0.22, 33.31], [6.37, 5.07, 33.31], [3.07, 2.86, 33.31], [7.91, 3.52, 33.31], [7.78, 2.29, 31.55], [4.31, 3.0, 31.55], [5.18, 4.97, 31.51], [5.81, 1.41, 31.53], [5.66, 0.18, 29.74], [6.42, 5.13, 29.72], [3.08, 2.89, 29.76], [7.88, 3.51, 29.76], [7.7, 2.09, 28.16], [4.51, 3.05, 28.16], [5.19, 5.0, 28.0], [5.74, 1.42, 28.03]], "relaxed_positions_A": [[7.3, 1.06, 6.77], [1.06, 7.3, 6.77], [3.27, 3.27, 6.66], [5.09, 5.08, 6.64], [7.44, 5.17, 6.74], [0.92, 3.19, 6.75], [5.17, 7.45, 6.74], [3.19, 0.91, 6.74], [1.2, 5.18, 6.71], [7.16, 3.18, 6.71], [5.18, 1.19, 6.71], [3.18, 7.16, 6.71], [7.32, 7.32, 6.89], [1.04, 1.03, 6.89], [5.29, 3.07, 6.98], [3.07, 5.29, 6.99], [1.19, 1.18, 8.74], [7.18, 7.17, 8.74], [3.14, 5.23, 8.83], [5.23, 3.13, 8.83], [3.05, 1.03, 8.9], [5.31, 7.33, 8.9], [7.32, 5.31, 8.9], [1.03, 3.05, 8.9], [5.06, 1.0, 8.92], [3.3, 7.36, 8.92], [7.36, 3.29, 8.92], [1.0, 5.06, 8.91], [7.41, 0.95, 8.96], [0.95, 7.4, 8.96], [3.16, 3.16, 9.08], [5.2, 5.2, 9.09], [3.16, 5.2, 10.85], [5.2, 3.16, 10.85], [7.41, 7.41, 10.89], [0.95, 0.95, 10.88], [3.29, 1.0, 10.94], [5.07, 7.36, 10.93], [1.0, 3.28, 10.93], [7.36, 5.07, 10.94], [5.32, 1.03, 10.96], [3.04, 7.33, 10.96], [1.03, 5.32, 10.96], [7.33, 3.04, 10.96], [3.15, 3.15, 11.06], [5.21, 5.21, 11.06], [1.18, 7.18, 11.1], [7.18, 1.18, 11.1], [5.36, 5.36, 12.93], [3.0, 3.0, 12.93], [7.33, 1.03, 12.97], [1.03, 7.33, 12.97], [7.22, 5.21, 13.07], [1.14, 3.15, 13.07], [3.15, 1.14, 13.07], [5.21, 7.22, 13.07], [0.89, 5.19, 13.09], [7.47, 3.17, 13.09], [3.17, 7.47, 13.09], [5.19, 0.89, 13.09], [3.23, 5.13, 13.15], [5.13, 3.23, 13.15], [7.35, 7.35, 13.22], [1.01, 1.01, 13.22], [7.35, 1.01, 14.99], [1.01, 7.35, 14.99], [3.23, 3.23, 15.06], [5.13, 5.13, 15.06], [7.47, 5.19, 15.12], [0.89, 3.17, 15.12], [5.19, 7.47, 15.12], [3.17, 0.89, 15.12], [1.14, 5.21, 15.14], [7.22, 3.15, 15.14], [5.21, 1.14, 15.14], [3.15, 7.22, 15.14], [7.33, 7.33, 15.24], [1.03, 1.03, 15.24], [5.36, 3.0, 15.28], [3.0, 5.36, 15.28], [1.18, 1.18, 17.11], [7.18, 7.18, 17.11], [3.15, 5.21, 17.15], [5.21, 3.15, 17.15], [3.04, 1.03, 17.25], [5.32, 7.33, 17.25], [7.33, 5.32, 17.25], [1.03, 3.04, 17.25], [5.07, 1.01, 17.27], [3.29, 7.35, 17.27], [7.35, 3.29, 17.27], [1.01, 5.07, 17.27], [7.41, 0.95, 17.33], [0.95, 7.41, 17.33], [3.17, 3.17, 17.4], [5.19, 5.19, 17.4], [3.17, 5.19, 19.17], [5.19, 3.17, 19.17], [7.41, 7.41, 19.24], [0.95, 0.95, 19.24], [3.29, 1.01, 19.3], [5.07, 7.35, 19.3], [1.01, 3.29, 19.3], [7.35, 5.07, 19.3], [5.32, 1.03, 19.32], [3.04, 7.33, 19.32], [1.03, 5.32, 19.32], [7.33, 3.04, 19.32], [3.15, 3.15, 19.42], [5.21, 5.21, 19.42], [1.18, 7.18, 19.46], [7.18, 1.18, 19.46], [5.35, 5.36, 21.29], [3.01, 3.01, 21.28], [7.35, 1.04, 21.33], [1.04, 7.35, 21.33], [7.22, 5.2, 21.42], [1.14, 3.13, 21.44], [3.13, 1.15, 21.45], [5.19, 7.22, 21.41], [0.91, 5.18, 21.45], [7.47, 3.17, 21.44], [3.16, 7.49, 21.47], [5.18, 0.91, 21.44], [3.22, 5.11, 21.52], [5.12, 3.21, 21.51], [7.34, 7.35, 21.52], [1.02, 1.03, 21.56], [7.41, 1.05, 23.44], [1.05, 7.39, 23.32], [3.21, 3.2, 23.47], [5.11, 5.12, 23.39], [7.53, 5.18, 23.44], [0.89, 3.11, 23.42], [5.14, 7.53, 23.37], [3.07, 1.0, 23.56], [1.15, 5.19, 23.46], [7.24, 3.16, 23.51], [5.22, 1.14, 23.44], [3.13, 7.24, 23.54], [7.28, 7.28, 23.49], [1.04, 1.07, 23.8], [5.36, 2.97, 23.64], [2.99, 5.35, 23.69], [1.12, 1.07, 25.74], [7.14, 7.22, 25.33], [3.15, 5.13, 25.52], [5.23, 3.13, 25.51], [3.0, 1.1, 25.71], [5.31, 7.32, 25.75], [7.39, 5.38, 25.67], [0.67, 2.91, 26.19], [5.48, 1.06, 26.11], [3.47, 7.58, 25.42], [7.35, 3.48, 25.47], [1.14, 5.05, 26.19], [7.37, 0.81, 25.64], [0.79, 7.41, 25.91], [3.24, 3.09, 25.48], [5.33, 5.14, 26.01], [3.67, 6.26, 49.18], [0.46, 7.23, 49.18], [1.11, 0.83, 49.42], [1.72, 5.61, 49.42], [1.59, 4.4, 47.65], [2.32, 0.95, 47.66], [7.36, 7.08, 47.62], [3.82, 7.72, 47.62], [3.71, 6.51, 45.81], [0.22, 7.2, 45.81], [1.1, 0.81, 45.85], [1.74, 5.63, 45.85], [1.62, 4.43, 44.06], [2.29, 0.93, 44.06], [7.35, 7.07, 44.06], [3.83, 7.73, 44.06], [3.71, 6.52, 42.28], [0.2, 7.2, 42.28], [1.08, 0.8, 42.28], [1.74, 5.64, 42.28], [1.62, 4.43, 40.5], [2.29, 0.93, 40.5], [7.35, 7.07, 40.5], [3.83, 7.73, 40.5], [3.71, 6.52, 38.71], [0.2, 7.2, 38.72], [1.08, 0.8, 38.72], [1.74, 5.64, 38.72], [1.62, 4.43, 36.93], [2.29, 0.93, 36.93], [7.35, 7.07, 36.93], [3.83, 7.73, 36.93], [3.71, 6.52, 35.15], [0.2, 7.2, 35.15], [1.08, 0.8, 35.15], [1.74, 5.64, 35.15], [1.62, 4.43, 33.37], [2.29, 0.93, 33.37], [7.35, 7.07, 33.37], [3.83, 7.73, 33.37], [3.71, 6.52, 31.6], [0.22, 7.21, 31.6], [1.1, 0.81, 31.57], [1.74, 5.65, 31.61], [1.61, 4.39, 29.84], [2.32, 0.95, 29.76], [7.36, 7.1, 29.79], [3.83, 7.74, 29.8], [3.68, 6.28, 28.23], [0.46, 7.2, 28.21], [1.08, 0.83, 28.03], [1.73, 5.57, 28.1], [7.85, 2.08, 49.18], [4.64, 3.05, 49.18], [5.29, 5.01, 49.42], [5.9, 1.43, 49.42], [5.77, 0.22, 47.65], [6.5, 5.13, 47.66], [3.18, 2.91, 47.62], [8.0, 3.54, 47.62], [7.89, 2.33, 45.81], [4.4, 3.02, 45.81], [5.28, 4.99, 45.85], [5.92, 1.45, 45.85], [5.8, 0.25, 44.06], [6.47, 5.11, 44.06], [3.17, 2.89, 44.06], [8.01, 3.56, 44.06], [7.89, 2.34, 42.28], [4.38, 3.02, 42.28], [5.26, 4.98, 42.28], [5.92, 1.47, 42.28], [5.8, 0.25, 40.5], [6.47, 5.11, 40.5], [3.17, 2.89, 40.5], [8.01, 3.56, 40.5], [7.89, 2.34, 38.71], [4.38, 3.02, 38.72], [5.26, 4.98, 38.72], [5.92, 1.47, 38.72], [5.8, 0.25, 36.93], [6.47, 5.11, 36.93], [3.17, 2.89, 36.93], [8.01, 3.56, 36.93], [7.89, 2.34, 35.15], [4.38, 3.02, 35.15], [5.26, 4.98, 35.15], [5.92, 1.47, 35.15], [5.8, 0.25, 33.37], [6.47, 5.11, 33.37], [3.17, 2.89, 33.37], [8.01, 3.56, 33.37], [7.88, 2.33, 31.6], [4.41, 3.02, 31.62], [5.27, 4.99, 31.59], [5.92, 1.45, 31.59], [5.8, 0.25, 29.77], [6.51, 5.14, 29.79], [3.18, 2.9, 29.83], [8.0, 3.56, 29.82], [7.88, 2.26, 28.12], [4.6, 3.06, 28.24], [5.29, 5.01, 28.05], [5.92, 1.49, 28.07]], "largest_force_eV_per_A": 0.056}, "notes_on_the_results": {"warnings": ["r²SCAN all but closes InN's gap, so its edges are less sure."]}, "run_times": ["structure search with the learned potential PET-MAD and D3 (264 atoms): 560 s on 16 vCPUs (AMD EPYC).", "r²SCAN+rVV10 potentials and edges of a bulk crystal in our DFT code, 2 runs (4 to 32 atoms): 4 to 9 s each on 16 vCPUs (AMD EPYC).", "HSE06 band edges of a bulk crystal in our DFT code (32 atoms): 17 s on 60 vCPUs (AMD EPYC).", "HSE06 band edges of a bulk crystal in our DFT code (4 atoms): 6 s on 16 vCPUs (AMD EPYC).", "r²SCAN+rVV10 relaxation of a slab in our DFT code, 3 runs (104 to 264 atoms): 49 to 3,519 s each on 16 vCPUs (AMD EPYC, Intel Xeon).", "r²SCAN+rVV10 single point of a slab in our DFT code (264 atoms): 257 s on 60 vCPUs (AMD EPYC).", "r²SCAN+rVV10 single point of a slab in our DFT code, 2 runs (104 to 160 atoms): 93 to 187 s each on 16 vCPUs (AMD EPYC)."]}